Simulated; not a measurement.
{"formula": "K2RaIrO4", "space_group": "I-4m2", "property": "orbital make-up of the electronic states", "method": {"name": "r²SCAN, with Löwdin's projections of the states", "program": "our DFT code", "known_error": "In our tests on 61 crystals, our DFT code and VASP agreed within 0.05 eV on a centre and 1 point on a share nine times in ten, but another choice of orbitals often changes a share by 10 to 60% of itself, and typically moves a centre by 0.1 eV, or by 0.3 for an early metal's d and 0.7 for a metal's p."}, "notes": ["Our DFT code projects the states on free atoms' orbitals, made orthogonal by Löwdin's method, and our own script averages over energy, so counts and shares are approximate.", "A shell's centre is the mean energy of the middle 80% of its filled states, over all its element's atoms, and its marks are the means around their 10% and 90% points. Its count includes its share of the bonds, so a formally empty shell has one too.", "What a shell has below the lowest energy that is counted, as in the 2s bands of N, O and F, is left out, so its count can be short.", "Energies are from the valence-band top, and states are counted down to −12 eV, or −17 for K 3p. A shell may have gaps between its marks, so its centre is a mean and needn't be a level. Weight in a distant band can pull a mark far out, and the centre too.", "The shares of the highest filled and the lowest empty state are means over any states that are degenerate with them. Those within 0.3 eV can differ, since a flatter band nearby can outweigh that state.", "The rest of the states lies in shells that aren't named, such as most elements' outer s, or in no orbital, as between the atoms. Most metals' empty p shells aren't projected on, so their neighbours' counts and shares take in part of that weight.", "The empty d shell of Ra is projected on for the shares, and not for the counts.", "The d shell of Ra is wide enough to take in part of the neighbours' states, so its weight in the filled states can be too high.", "These states are calculated without spin–orbit coupling, which would split Ir 5d.", "The remaining notes are on the crystal's structure and ground state.", "Nearly all the compounds of Ra from which the hull is built are copies of like elements' compounds, so a missing competing phase is likelier than usual.", "With spin–orbit coupling a gap in r²SCAN is usually too narrow, so it needn't be nearer the real one than the gap without.", "The magnetic orders were compared without spin–orbit coupling, which is strong on Ir, and can change which is lowest.", "r²SCAN can choose the wrong magnetic order, or give one to a crystal that really has none."], "caution": "The crystal's structure or ground state is in some doubt; see the notes after the results.", "values": {"filled_shells": {"K 3p": {"electrons_per_atom": 5.9, "centre_eV": -13.51, "lower_mark_eV": -13.8, "upper_mark_eV": -13.3}, "Ir 5d": {"electrons_per_atom": 6.6, "centre_eV": -3.86, "lower_mark_eV": -6.1, "upper_mark_eV": -0.5}, "O 2p": {"electrons_per_atom": 5.1, "centre_eV": -3.04, "lower_mark_eV": -5.6, "upper_mark_eV": -1.2}}, "shares_within_0.3_eV_of_the_valence_band_top_percent": {"O 2p": 50, "Ir 5d": 43, "Ra 6d": 3, "the rest": 5}, "shares_within_0.3_eV_of_the_conduction_band_bottom_percent": {"Ir 5d": 52, "O 2p": 42, "Ra 6d": 3, "the rest": 3}, "shares_of_the_highest_filled_state_percent": {"O 2p": 54, "Ir 5d": 42, "Ra 6d": 2, "the rest": 2}, "shares_of_the_lowest_empty_state_percent": {"Ir 5d": 53, "O 2p": 37, "Ra 6d": 6, "the rest": 4}}, "structure": {"cell": {"a": 6.361, "c": 7.219}, "sites": [["K", "2a", 0, 0, 0], ["K", "2c", 0, 0.5, 0.25], ["Ra", "2b", 0, 0, 0.5], ["Ir", "2d", 0, 0.5, 0.75], ["O", "8h", 0.288, 0.788, 0.25]], "relaxed_in": "r²SCAN", "starting_structure": "a guess, made by putting other elements into another crystal's structure, with its cell estimated from like compounds, by learned potentials and a fit to DFT's volumes"}, "ground_state": {"method": "r²SCAN", "program": "our DFT code", "energy_above_hull_meV_per_atom": 0, "magnetic_order": "antiferromagnetic"}, "notes_on_the_results": {"notes": ["The highest energy at which K 3p holds most of the states is −13.28 eV, and the next band begins 2.35 eV above that.", "The remaining notes are on the crystal's structure and ground state.", "Without a U, the gap in r²SCAN of a compound with moments on an open d shell can be several times too narrow."]}, "run_times": {"this_property": ["Our DFT code, r²SCAN single point with density of states, 2 runs (16 atoms, 100 k-points, 648-point k-mesh for the density of states, spin-polarised): 24 to 40 s each on 16 vCPUs.", "Of these, the runs added for the analysis of the shells (methods run: r²SCAN) used 11 vCPU-minutes.", "Of these, the runs added for the analysis of the band edges (methods run: r²SCAN) used 6.4 vCPU-minutes.", "A calculation may also rest on runs that weren't added for it."]}}